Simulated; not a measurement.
{"material": "R-3m MoB₂(10-14) on Pnma CaZrO₃(001)", "family": "metals on semiconductors and insulators", "design": {"substrate": "CaZrO3", "film": "MoB2", "fit": 1}, "method": "One abrupt interface between two stoichiometric slabs in vacuum, at 0 K, with the film strained to the substrate. Indices are on the axes of each space group's standard setting. Each crystal was relaxed beforehand in r²SCAN+rVV10 in VASP. The learned potential PET-MAD ranked its faces and endings, and with D3 chose the arrangement, and but for magnetic metals and some other magnets set the film's thinning and inner displacements and each slab's far face, which DFT holds as they are. r²SCAN+rVV10 in our DFT code (PAW, 480 eV, dipole correction) relaxed up to 6 Å on each side of the interface, and the same atoms of each slab alone, for up to three pairs of endings. The values are those of the pair with the highest work of separation less the cost of its two cuts, which is the potential's less what the bare slabs gain in DFT. Band edges are those of the unstrained bulk crystals in HSE06, plus any spin–orbit shift from r²SCAN in VASP, lined up by the atoms' potentials in each slab's middle, and followed to the interface along any field there.", "check_against_measurements": {"summary": "The barriers were compared with published measurements on 249 pairs, whatever face was measured and with a pair's two barriers related by its measured gap, and were 0.45 eV off for electrons and 0.53 for holes (root mean square), with the largest misses on wide gaps. Their differences between two substrates under one metal beat predicting none, though for electrons only narrowly without the gaps of over 5 eV, but those between two metals on one substrate didn't: they were 0.44 eV off against 0.38, though 70% of those measured at 0.2 eV or more had the right sign. The works were compared with those of 62 pairs, mostly from liquid drops on ceramics or glass and then raised by 28% (the median by which the solid metals' calculated surface energies exceed their liquids' measured surface tensions), and were 0.76 J/m² too high on average, most of all on nitrides, SiC and diamond, and their differences were worse than predicting none (1.04 against 0.54 J/m²). The dipole is unchecked. Where two metals' barriers were calculated to differ by 0.65 eV or more, the measured difference was typically a third of that, so a ranking of metals is the calculation's, and may not hold in real contacts. The 25 electron barriers that were calculated at 0.6 eV or less, with 1.5 eV or more for holes, were 0.5 eV too low on average. About a fifth of the library was added after this comparison: most of its magnets, ordered alloys and semimetals, every crystal of over 24 atoms, and those with Pr, Nd or a noble gas. Eleven electron barriers with those metals, seven of them Cr's, were then 0.77 eV off, or 0.43 without Cr on BN, which was 2.2 eV too low. Three more were stopped unfinished.", "properties": {"electron barrier": {"bar": "missed, with an error in a change of substrate of 0.63 eV, against a bar of 0.40 and 1.31 for predicting no change", "least_change_taken_as_resolved": "0.65 eV"}, "hole barrier": {"bar": "missed, with an error in a change of substrate of 0.80 eV, against a bar of 0.40 and 1.71 for predicting no change", "least_change_taken_as_resolved": "0.8 eV"}}, "failed": {"a barrier's change between two metals on one substrate": "an error of 0.44 eV, against a bar of 0.40 and 0.38 for predicting no change", "work of separation": "an error in a change of 1.04 J/m², against a bar of 0.45 and 0.54 for predicting no change"}}, "known_limit": "Against measurements of liquid metals on crystals with a gap, this method's works of separation did worse than predicting no change. They are those of ideal, clean faces, and can be many times the measured ones, above all on diamond, SiC and nitrides.", "warnings": ["Nothing tests how far the two crystals would react in time, or whether this interface could be grown. Other faces, endings or oxygen contents can give very different values."], "substrate": {"formula": "CaZrO3", "space_group": "Pnma", "lattice_lengths_A": [5.766, 7.999, 5.572], "face": "(001)", "cells_in_the_ending": 1, "outer_planes_before_relaxing": "O₂, O at 0.5 Å, Ca₂Zr₂ at 1.1 Å, O at 1.7 Å", "on_the_relaxed_bare_face": "each element's outermost atom lies at a depth of 0.0 Å for O, 0.5 Å for Ca and 0.8 Å for Zr", "hse06_gap_eV": 5.63, "r2scan_rvv10_gap_without_spin_orbit_coupling_eV": 4.57, "spin_orbit_coupling_included": true, "bare_ionisation_energy_eV": 7.06, "bare_electron_affinity_eV": 1.43}, "film": {"formula": "MoB2", "space_group": "R-3m", "lattice_lengths_A": [3.009, 3.009, 20.905], "face": "(10-14)", "cells_in_the_ending": 1, "outer_planes_before_relaxing": "MoB₂, MoB₂ at 1.0 Å, MoB₂ at 2.4 Å", "on_the_relaxed_bare_face": "each element's outermost atom lies at a depth of 0.0 Å for B and 0.1 Å for Mo", "note": "The lattice lengths are the unstrained crystal's, and the bare levels the strained film's.", "bare_work_function_eV": 4.93}, "fit": "2 cells of MoB₂(10-14) on 1 of CaZrO₃(001), with [1-210] along [100], in 46.1 Å² and 130 atoms; the film is strained by +2.7% and −4.2% in the plane and +0.4% along its normal", "values": {"electron_barrier_eV": 1.48, "hole_barrier_eV": 4.15, "work_of_separation_J_per_m2": 1.97, "shortest_distance_across_A": 1.44, "interface_dipole_eV": 2.02}, "standard_errors": {}, "definitions": {"electron_barrier_eV": "The substrate's conduction edge less the Fermi level.", "hole_barrier_eV": "The Fermi level less the substrate's valence edge.", "work_of_separation_J_per_m2": "The energy to part the interface into two relaxed slabs, with the film still strained.", "shortest_distance_across_A": "The shortest distance between an atom of the substrate and one of the film.", "interface_dipole_eV": "How far joining raises the film's levels against the substrate's, from where a common vacuum level puts them."}, "search": ["the learned potential PET-MAD, with D3's dispersion, relaxed 32 placings, and has a work of separation of 1.97 J/m² for this one", "CaZrO₃ ends, before relaxing and in one cell of its face, in O₂, O at 0.5 Å, Ca₂Zr₂ at 1.1 Å, O at 1.7 Å", "MoB₂ ends, before relaxing and in one cell of its face, in MoB₂, MoB₂ at 1.0 Å, MoB₂ at 2.4 Å"], "other_endings": [], "bonding": "shortest distance across 1.44 Å (B–O, the film's atom first); contacts within 1.17 times their covalent radii and 0.7 Å of both atoms' shortest: B–O 4.3 per nm² at 1.44–1.46 Å, Mo–O 2.2 per nm² at 2.16 Å, B–Zr 4.3 per nm² at 2.52–2.63 Å, Mo–Ca 4.3 per nm² at 2.99–3.60 Å", "structure": {"cell_A": [[5.766, 0.0, 0.0], [0.0, 7.999, 0.0], [0.0, 0.0, 43.2]], "symbols": "O O O Ca Zr Zr Ca O O O O O O Ca Zr Zr Ca O O O O O O Ca Zr Zr Ca O O O O O O Ca Zr Zr Ca O O O O O O Ca Zr Zr Ca O O O O O O Ca Zr Zr Ca O O O O O O Ca Zr Zr Ca O O O B Mo B B Mo B B Mo B B Mo B B Mo B B Mo B B Mo B B Mo B B Mo B B Mo B B Mo B B Mo B B Mo B B Mo B B Mo B B Mo B B Mo B B Mo B B Mo B B Mo B", "substrate_atoms": 70, "positions_from_the_learned_potential_A": [[2.03, 3.94, 6.57], [2.03, 0.07, 6.57], [5.54, 6.0, 6.76], [3.12, 2.0, 7.29], [0.28, 7.93, 7.4], [0.28, 4.07, 7.4], [3.17, 6.0, 7.08], [5.49, 2.0, 7.36], [4.09, 4.37, 8.5], [4.09, 7.63, 8.5], [1.03, 4.34, 9.2], [1.03, 7.65, 9.2], [2.6, 2.0, 9.52], [5.45, 6.0, 10.11], [2.92, 0.0, 10.13], [2.92, 4.0, 10.13], [0.32, 2.0, 10.29], [3.12, 6.0, 10.74], [4.59, 3.51, 11.29], [4.59, 0.49, 11.29], [1.73, 3.55, 11.85], [1.73, 0.45, 11.85], [0.24, 6.0, 12.35], [3.18, 2.0, 12.87], [0.0, 0.0, 12.95], [0.0, 4.0, 12.95], [2.58, 6.0, 13.02], [5.53, 2.0, 13.54], [4.03, 4.45, 14.04], [4.03, 7.54, 14.04], [1.15, 4.45, 14.64], [1.15, 7.54, 14.64], [2.64, 2.0, 15.13], [5.46, 6.0, 15.66], [2.88, 0.0, 15.73], [2.88, 4.0, 15.73], [0.3, 2.0, 15.81], [3.12, 6.0, 16.33], [4.61, 3.55, 16.83], [4.61, 0.45, 16.83], [1.73, 3.55, 17.42], [1.73, 0.45, 17.42], [0.24, 6.0, 17.92], [3.18, 2.0, 18.44], [0.0, 0.0, 18.52], [0.0, 4.0, 18.52], [2.58, 6.0, 18.59], [5.53, 2.0, 19.12], [4.03, 4.45, 19.61], [4.03, 7.54, 19.61], [1.18, 4.5, 20.18], [1.14, 7.56, 20.24], [2.66, 1.98, 20.76], [5.49, 5.99, 21.28], [2.9, 7.96, 21.3], [2.89, 4.02, 21.26], [0.28, 1.94, 21.4], [3.11, 5.98, 21.91], [4.67, 3.6, 22.3], [4.61, 0.36, 22.45], [1.66, 3.51, 22.91], [1.74, 0.37, 23.06], [0.29, 6.0, 23.55], [3.2, 2.05, 23.78], [0.07, 7.99, 24.22], [0.03, 4.02, 24.05], [2.61, 6.06, 24.19], [5.37, 1.99, 24.42], [3.83, 4.28, 24.74], [4.06, 7.36, 25.32], [5.42, 4.7, 36.44], [1.09, 2.98, 36.49], [5.42, 1.24, 36.63], [1.09, 0.72, 36.01], [2.54, 6.95, 35.68], [1.09, 5.16, 35.76], [1.09, 3.72, 34.38], [5.42, 1.88, 34.31], [1.09, 0.03, 34.3], [2.54, 7.65, 33.48], [1.1, 5.76, 33.42], [2.54, 3.91, 33.32], [5.42, 2.51, 32.07], [1.09, 0.67, 31.98], [5.42, 6.77, 31.95], [1.09, 6.4, 31.13], [2.53, 4.53, 31.07], [1.09, 2.68, 31.0], [1.09, 1.3, 29.77], [5.42, 7.43, 29.66], [1.09, 5.55, 29.57], [2.55, 5.18, 28.75], [1.08, 3.33, 28.73], [2.54, 1.47, 28.72], [5.43, 0.14, 27.46], [1.09, 6.28, 27.36], [5.39, 4.45, 27.05], [1.11, 4.02, 26.39], [2.5, 2.18, 26.69], [1.13, 0.33, 26.46], [2.53, 4.7, 36.44], [3.98, 2.98, 36.49], [2.53, 1.24, 36.63], [3.98, 0.72, 36.01], [5.42, 6.95, 35.68], [3.98, 5.16, 35.76], [3.98, 3.72, 34.38], [2.54, 1.88, 34.31], [3.98, 0.03, 34.3], [5.42, 7.65, 33.48], [3.98, 5.76, 33.42], [5.42, 3.91, 33.32], [2.54, 2.51, 32.07], [3.98, 0.67, 31.98], [2.54, 6.77, 31.95], [3.98, 6.4, 31.14], [5.42, 4.53, 31.08], [3.98, 2.68, 30.99], [3.98, 1.3, 29.77], [2.54, 7.43, 29.66], [3.98, 5.54, 29.59], [5.41, 5.18, 28.74], [3.99, 3.3, 28.77], [5.42, 1.47, 28.7], [2.53, 0.11, 27.45], [3.99, 6.3, 27.37], [2.55, 4.45, 27.13], [3.93, 4.07, 26.17], [5.44, 2.16, 26.55], [3.96, 0.33, 26.42]], "relaxed_positions_A": [[2.03, 3.94, 6.57], [2.03, 0.07, 6.57], [5.54, 6.0, 6.76], [3.12, 2.0, 7.29], [0.28, 7.93, 7.4], [0.28, 4.07, 7.4], [3.17, 6.0, 7.08], [5.49, 2.0, 7.36], [4.09, 4.37, 8.5], [4.09, 7.63, 8.5], [1.03, 4.34, 9.2], [1.03, 7.65, 9.2], [2.6, 2.0, 9.52], [5.45, 6.0, 10.11], [2.92, 0.0, 10.13], [2.92, 4.0, 10.13], [0.32, 2.0, 10.29], [3.12, 6.0, 10.74], [4.59, 3.51, 11.29], [4.59, 0.49, 11.29], [1.73, 3.55, 11.85], [1.73, 0.45, 11.85], [0.24, 6.0, 12.35], [3.18, 2.0, 12.87], [0.0, 0.0, 12.95], [0.0, 4.0, 12.95], [2.58, 6.0, 13.02], [5.53, 2.0, 13.54], [4.03, 4.45, 14.04], [4.03, 7.54, 14.04], [1.15, 4.45, 14.64], [1.15, 7.54, 14.64], [2.64, 2.0, 15.13], [5.46, 6.0, 15.66], [2.88, 0.0, 15.73], [2.88, 4.0, 15.73], [0.3, 2.0, 15.81], [3.12, 6.0, 16.33], [4.61, 3.55, 16.83], [4.61, 0.45, 16.83], [1.73, 3.55, 17.42], [1.73, 0.45, 17.42], [0.24, 6.0, 17.92], [3.18, 2.0, 18.44], [0.0, 0.0, 18.52], [0.0, 4.0, 18.52], [2.58, 6.0, 18.59], [5.53, 2.0, 19.12], [4.03, 4.45, 19.61], [4.03, 7.54, 19.61], [1.18, 4.5, 20.16], [1.14, 7.56, 20.22], [2.66, 1.98, 20.75], [5.48, 6.0, 21.27], [2.89, 7.97, 21.3], [2.88, 4.02, 21.27], [0.28, 1.95, 21.43], [3.11, 5.99, 21.89], [4.67, 3.62, 22.3], [4.61, 0.35, 22.45], [1.66, 3.53, 22.91], [1.74, 0.37, 23.06], [0.29, 6.01, 23.53], [3.2, 2.06, 23.8], [0.04, 7.99, 24.21], [0.01, 4.04, 24.06], [2.62, 6.09, 24.14], [5.38, 2.0, 24.39], [3.84, 4.32, 24.77], [4.04, 7.37, 25.3], [5.42, 4.67, 36.49], [1.09, 2.95, 36.54], [5.42, 1.21, 36.68], [1.09, 0.69, 36.06], [2.54, 6.92, 35.73], [1.09, 5.12, 35.81], [1.09, 3.69, 34.43], [5.42, 1.85, 34.36], [1.09, -0.0, 34.35], [2.53, 7.62, 33.53], [1.09, 5.73, 33.47], [2.54, 3.87, 33.37], [5.42, 2.48, 32.12], [1.09, 0.63, 32.03], [5.42, 6.74, 32.0], [1.09, 6.37, 31.18], [2.53, 4.48, 31.12], [1.09, 2.63, 31.04], [1.09, 1.3, 29.8], [5.42, 7.43, 29.68], [1.09, 5.53, 29.62], [2.55, 5.16, 28.8], [1.08, 3.32, 28.78], [2.54, 1.43, 28.75], [5.42, 0.1, 27.46], [1.09, 6.25, 27.4], [5.38, 4.41, 27.1], [1.11, 3.95, 26.45], [2.52, 2.15, 26.71], [1.14, 0.27, 26.47], [2.53, 4.67, 36.49], [3.97, 2.95, 36.54], [2.53, 1.21, 36.68], [3.97, 0.69, 36.06], [5.42, 6.92, 35.73], [3.98, 5.12, 35.81], [3.98, 3.69, 34.43], [2.53, 1.85, 34.36], [3.98, -0.0, 34.35], [5.42, 7.62, 33.53], [3.98, 5.73, 33.47], [5.42, 3.87, 33.37], [2.54, 2.48, 32.12], [3.98, 0.63, 32.03], [2.53, 6.74, 32.0], [3.98, 6.37, 31.18], [5.42, 4.49, 31.12], [3.98, 2.64, 31.03], [3.98, 1.29, 29.81], [2.54, 7.41, 29.71], [3.98, 5.52, 29.64], [5.4, 5.15, 28.79], [3.98, 3.28, 28.83], [5.42, 1.44, 28.71], [2.54, 0.1, 27.48], [3.99, 6.26, 27.41], [2.55, 4.42, 27.17], [3.92, 4.01, 26.18], [5.41, 2.15, 26.55], [3.96, 0.32, 26.41]], "largest_force_eV_per_A": 0.044}, "run_times": ["structure search with the learned potential PET-MAD and D3 (130 atoms): 179 s on 16 vCPUs (Intel Xeon).", "r²SCAN+rVV10 potentials and edges of a bulk crystal in our DFT code (20 atoms): 6 s on 16 vCPUs (AMD EPYC).", "HSE06 band edges of a bulk crystal in our DFT code (20 atoms): 22 s on 60 vCPUs (AMD EPYC).", "r²SCAN+rVV10 relaxation of a slab in our DFT code, 3 runs (60 to 130 atoms): 43 to 347 s each on 16 vCPUs (AMD EPYC, Intel Xeon).", "r²SCAN+rVV10 single point of a slab in our DFT code, 3 runs (60 to 130 atoms): 25 to 189 s each on 16 vCPUs (AMD EPYC)."]}